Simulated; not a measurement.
{"formula": "In2O(AsO4)", "space_group": "P-1", "property": "Bader charges", "method": {"name": "r²SCAN, with Bader's analysis of the density", "program": "our DFT code", "known_error": "In our tests on over 100 crystals, our DFT code's and VASP's mean charges of an element differed by 0.01 e in the median, and by about 0.3 e at most, in perchlorates, where our DFT code's match a calculation with all the electrons."}, "notes": ["Sites are numbered by element in the order of the structure's list, and are given only where an element's atoms differ by 0.05 e or more.", "A Bader charge is not an oxidation state: in a salt it's usually smaller, and in an alloy it also counts how the atoms share the space.", "Our own script averages the atoms' charges, and gives any maximum of the density on a bond between two like atoms of a non-metal or metalloid to those atoms.", "The remaining notes are on the crystal's structure and ground state.", "The gap of an oxide of Zn, Cd, In or tetravalent Sn in r²SCAN is often half the real one."], "values": {"mean_charges_e": {"In": 1.73, "As": 2.83, "O": -1.26}, "charges_of_unlike_sites_e": {"In1": 1.43, "In2": 2.03}, "mean_basin_volumes_Å3": {"In": 14.6, "As": 7.6, "O": 13.9}}, "structure": {"cell": {"a": 5.326, "b": 6.494, "c": 6.962, "alpha": 107.34, "beta": 109.08, "gamma": 95.24}, "sites": [["In", "2i", 0.0642, 0.2852, 0.0115], ["In", "2i", 0.3373, 0.8735, 0.7398], ["As", "2i", 0.3359, 0.3201, 0.6011], ["O", "2i", 0.0846, 0.3081, 0.3714], ["O", "2i", 0.1981, 0.1679, 0.7168], ["O", "2i", 0.2557, 0.9842, 0.038], ["O", "2i", 0.3954, 0.7726, 0.4395], ["O", "2i", 0.4597, 0.5787, 0.7874]], "relaxed_in": "r²SCAN", "starting_structure": "a guess, made by putting other elements into another crystal's structure, and relaxing or resizing it with learned potentials"}, "ground_state": {"method": "r²SCAN", "program": "our DFT code", "energy_above_hull_meV_per_atom": 62, "magnetic_order": "none"}, "run_times": {"this_property": ["Our DFT code, r²SCAN single point with Bader charges (16 atoms, 200 k-points): 14 s on 16 vCPUs (AMD EPYC)."]}}